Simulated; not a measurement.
{"material": "Pnma SrIn₂O₄(001) on Fm-3m CsH(100)", "family": "junctions of semiconductors and insulators", "design": {"substrate": "CsH", "film": "SrIn2O4", "fit": 1}, "method": "One abrupt interface between two stoichiometric slabs in vacuum, at 0 K, with the film strained to the substrate. Indices are on the axes of each space group's standard setting. Each crystal was relaxed beforehand in r²SCAN+rVV10 in VASP. The learned potential PET-MAD ranked its faces and endings, and with D3 chose the arrangement, and but for magnetic metals and some other magnets set the film's thinning and inner displacements and each slab's far face, which DFT holds as they are. r²SCAN+rVV10 in our DFT code (PAW, 480 eV, dipole correction) relaxed up to 6 Å on each side of the interface, and the same atoms of each slab alone, for up to three pairs of endings. The values are those of the pair with the highest work of separation less the cost of its two cuts, which is the potential's less what the bare slabs gain in DFT. Band edges are those of the unstrained bulk crystals in HSE06, plus any spin–orbit shift from r²SCAN in VASP, lined up by the atoms' potentials in each slab's middle, and followed to the interface along any field there.", "check_against_measurements": {"summary": "The valence offsets were compared with published measurements on 103 pairs, whatever face was measured, and the conduction offsets on 40, many of them derived from measured gaps. They were 0.91 and 0.93 eV off (root mean square). Half of the valence offsets were within 0.38 eV, but 19 missed by over 1 eV, and the worst by 3.9 eV. Sorted afterwards, those with a face that is said to be made neutral by a partly filled plane, or with a warning of a field, did no better than predicting no change, and those with a gap of over 6 eV were about 1.2 eV off. The work and the dipole are unchecked. About a fifth of the library was added after this comparison: most of its magnets, ordered alloys and semimetals, every crystal of over 24 atoms, and those with Pr, Nd or a noble gas.", "properties": {"valence offset": {"bar": "missed, with a mean error in a change of 0.92 eV, against a bar of 0.35 and 1.76 for predicting no change", "least_change_taken_as_resolved": "0.95 eV"}, "conduction offset": {"bar": "missed, with a mean error in a change of 0.70 eV, against a bar of 0.35 and 1.42 for predicting no change", "least_change_taken_as_resolved": "0.95 eV"}}}, "known_limit": "Our DFT code often warns that a k-mesh, which is shifted off Γ, lacks the crystal's symmetry. For 107 bulk crystals with that warning, the HSE06 gaps were within 0.1 eV of VASP's. Its effect on the slabs is untested.", "warnings": ["Only those faces of SrIn₂O₄ that have small cells were tried, so it may have one of lower energy.", "Nothing tests how far the two crystals would react in time, or whether this interface could be grown. Other faces, endings or oxygen contents can give very different values."], "caution": "Some of these results are doubtful; see the notes after them.", "substrate": {"formula": "CsH", "space_group": "Fm-3m", "lattice_lengths_A": [6.315, 6.315, 6.315], "face": "(100)", "cells_in_the_ending": 1, "outer_planes_before_relaxing": "CsH, CsH at 3.2 Å", "on_the_relaxed_bare_face": "each element's outermost atom lies at a depth of 0.0 Å for Cs and 0.1 Å for H", "hse06_gap_eV": 3.22, "r2scan_rvv10_gap_without_spin_orbit_coupling_eV": 2.56, "spin_orbit_coupling_included": true, "bare_ionisation_energy_eV": 3.59, "bare_electron_affinity_eV": 0.36}, "film": {"formula": "SrIn2O4", "space_group": "Pnma", "lattice_lengths_A": [9.829, 3.275, 11.516], "face": "(001)", "cells_in_the_ending": 1, "outer_planes_before_relaxing": "O, SrO at 0.7 Å, In₂ at 1.3 Å, O at 1.6 Å", "on_the_relaxed_bare_face": "each element's outermost atom lies at a depth of 0.0 Å for O, 0.8 Å for Sr and 1.0 Å for In", "note": "The lattice lengths are the unstrained crystal's, and the bare levels the strained film's.", "hse06_gap_eV": 3.49, "r2scan_rvv10_gap_without_spin_orbit_coupling_eV": 2.58, "spin_orbit_coupling_included": true, "bare_ionisation_energy_eV": 7.07, "bare_electron_affinity_eV": 3.58}, "fit": "2 cells of SrIn₂O₄(001) on 3 of CsH(100), with [010] along [001], in 59.8 Å² and 148 atoms; the film is strained by −3.6% and −3.6% in the plane and +3.0% along its normal", "values": {"valence_offset_eV": -1.2, "conduction_offset_eV": -0.93, "work_of_separation_J_per_m2": 0.87, "shortest_distance_across_A": 1.97, "interface_dipole_eV": 2.28, "alignment": "staggered (type II), with the lower conduction edge in SrIn₂O₄ and the higher valence edge in CsH"}, "standard_errors": {}, "definitions": {"valence_offset_eV": "The film's valence edge less the substrate's.", "conduction_offset_eV": "The film's conduction edge less the substrate's.", "work_of_separation_J_per_m2": "The energy to part the interface into two relaxed slabs, with the film still strained.", "shortest_distance_across_A": "The shortest distance between an atom of the substrate and one of the film.", "interface_dipole_eV": "How far joining raises the film's levels against the substrate's, from where a common vacuum level puts them."}, "search": ["the learned potential PET-MAD, with D3's dispersion, relaxed 32 placings, and has a work of separation of 0.92 J/m² for this one", "CsH ends, before relaxing and in one cell of its face, in CsH, CsH at 3.2 Å", "SrIn₂O₄ ends, before relaxing and in one cell of its face, in O, SrO at 0.7 Å, In₂ at 1.3 Å, O at 1.6 Å"], "other_endings": [], "bonding": "shortest distance across 1.97 Å (In–H, the film's atom first); contacts within 1.17 times their covalent radii and 0.7 Å of both atoms' shortest: In–H 1.7 per nm² at 1.97 Å, Sr–H 3.3 per nm² at 2.56–2.63 Å, O–Cs 10.0 per nm² at 2.85–3.09 Å, In–Cs 3.3 per nm² at 3.43–3.62 Å", "structure": {"cell_A": [[4.465, 4.465, 0.0], [-8.93, 4.465, 0.0], [0.0, 0.0, 56.0]], "symbols": "Cs H Cs H Cs H Cs H Cs H Cs H Cs H Cs H Cs H Cs H Cs H Cs H Cs H Cs H Cs H Cs H Cs H Cs H O O Sr In In O O O O In In Sr O O O O Sr In In O O O O In In Sr O O O O Sr In In O O O O In In Sr O O O O Sr In In O O O O In In Sr O O O O Sr In In O O O O In In Sr O O O O Sr In In O O O O In In Sr O O O O Sr In In O O O O In In Sr O O O O Sr In In O O O O In In Sr O O", "substrate_atoms": 36, "positions_from_the_learned_potential_A": [[-2.23, 6.7, 7.48], [-4.47, 8.92, 7.55], [-4.45, 4.47, 10.64], [-2.24, 6.7, 10.62], [-2.23, 6.7, 13.8], [-4.47, 4.47, 13.8], [-4.47, 4.47, 16.96], [-2.23, 6.7, 16.96], [-2.2, 6.76, 20.45], [-4.51, 4.59, 20.23], [-3.53, 4.19, 23.44], [-2.5, 7.19, 24.14], [-6.7, 6.7, 7.48], [-0.01, 4.46, 7.55], [-8.92, 4.47, 10.64], [2.22, 2.23, 10.62], [2.23, 2.23, 13.8], [0.0, 0.0, 13.8], [0.0, 0.0, 16.96], [-6.7, 6.7, 16.96], [2.1, 2.26, 20.13], [-4.5, 8.84, 20.14], [-0.25, 0.24, 23.75], [-6.86, 5.82, 25.14], [-2.23, 2.23, 7.48], [-4.47, 4.46, 7.55], [0.01, 4.47, 10.64], [-2.24, 2.23, 10.62], [-2.23, 2.23, 13.8], [-0.0, 4.47, 13.8], [-0.0, 4.47, 16.96], [-2.23, 2.23, 16.96], [-2.16, 2.37, 19.93], [0.07, 4.68, 20.02], [0.33, 4.76, 23.68], [-1.41, 2.53, 22.6], [-7.27, 5.98, 48.52], [-1.88, 7.28, 48.02], [2.37, 5.27, 47.75], [-4.47, 3.18, 47.28], [-7.79, 4.26, 47.49], [-0.02, 5.42, 47.16], [1.93, 3.47, 46.19], [-6.34, 5.04, 45.87], [-4.33, 3.03, 45.17], [3.48, 4.15, 44.82], [0.04, 5.36, 44.8], [-2.2, 7.6, 44.25], [2.04, 5.6, 44.07], [-6.18, 7.11, 43.48], [-0.6, 6.0, 42.75], [-5.77, 4.47, 42.17], [1.17, 4.23, 42.01], [-7.79, 4.26, 41.46], [-4.35, 3.05, 41.41], [3.46, 4.17, 41.03], [-2.97, 1.69, 40.39], [-1.3, 6.7, 39.93], [-7.73, 4.21, 39.29], [0.08, 5.33, 38.91], [3.53, 4.11, 38.86], [-5.43, 4.15, 38.31], [1.5, 3.91, 38.15], [-3.67, 2.39, 37.57], [-7.02, 5.73, 36.81], [-1.85, 7.26, 36.23], [2.38, 5.26, 36.08], [-4.29, 3.0, 35.53], [-7.73, 4.21, 35.48], [0.09, 5.33, 35.1], [2.05, 3.35, 34.46], [-6.32, 5.03, 33.99], [-4.35, 3.05, 33.35], [3.47, 4.17, 32.98], [0.02, 5.38, 32.92], [-2.18, 7.58, 32.38], [2.05, 5.59, 32.22], [-6.18, 7.11, 31.64], [-0.6, 5.99, 30.89], [-5.77, 4.47, 30.29], [1.15, 4.22, 30.16], [-7.78, 4.27, 29.59], [-4.33, 3.03, 29.57], [3.46, 4.18, 29.3], [-2.96, 1.65, 28.53], [-1.35, 6.75, 28.13], [-7.83, 4.2, 27.34], [0.03, 5.34, 27.04], [3.35, 4.28, 27.23], [-5.48, 4.13, 26.57], [1.51, 3.97, 26.33], [-3.86, 2.52, 25.79], [-5.04, 8.21, 48.52], [-4.11, 5.05, 48.02], [0.13, 3.04, 47.75], [-2.24, 5.41, 47.28], [-5.55, 6.49, 47.49], [-2.25, 3.19, 47.16], [-0.3, 1.24, 46.19], [-4.1, 7.27, 45.87], [-2.1, 5.27, 45.17], [1.25, 1.92, 44.82], [-2.19, 3.13, 44.8], [-4.43, 5.37, 44.25], [-0.19, 3.36, 44.07], [-8.41, 4.88, 43.48], [-2.83, 3.77, 42.75], [-3.53, 6.7, 42.17], [-1.07, 2.0, 42.01], [-5.56, 6.5, 41.46], [-2.11, 5.28, 41.41], [1.23, 1.94, 41.03], [-0.74, 3.92, 40.39], [-3.53, 4.46, 39.93], [-5.49, 6.44, 39.29], [-2.15, 3.1, 38.91], [1.3, 1.88, 38.86], [-3.2, 6.38, 38.31], [-0.73, 1.68, 38.15], [-1.44, 4.62, 37.57], [-4.79, 7.97, 36.81], [-4.08, 5.03, 36.23], [0.15, 3.03, 36.08], [-2.05, 5.23, 35.53], [-5.5, 6.45, 35.48], [-2.14, 3.09, 35.1], [-0.18, 1.11, 34.46], [-4.09, 7.27, 33.99], [-2.12, 5.29, 33.35], [1.23, 1.93, 32.98], [-2.21, 3.15, 32.92], [-4.41, 5.35, 32.38], [-0.18, 3.35, 32.22], [-8.41, 4.88, 31.64], [-2.83, 3.76, 30.9], [-3.54, 6.71, 30.29], [-1.06, 2.03, 30.15], [-5.56, 6.48, 29.59], [-2.13, 5.27, 29.57], [1.25, 1.93, 29.09], [-0.77, 3.92, 28.54], [-3.59, 4.49, 28.11], [-5.47, 6.54, 27.36], [-2.18, 3.08, 26.97], [1.28, 1.93, 26.84], [-3.16, 6.36, 26.55], [-0.74, 1.65, 26.33], [-1.58, 4.71, 25.79]], "relaxed_positions_A": [[-2.23, 6.7, 7.48], [-4.47, 8.92, 7.55], [-4.45, 4.47, 10.64], [-2.24, 6.7, 10.62], [-2.23, 6.7, 13.8], [-4.47, 4.47, 13.8], [-4.47, 4.47, 16.96], [-2.23, 6.7, 16.96], [-2.2, 6.78, 20.28], [-4.49, 4.58, 20.25], [-3.51, 4.19, 23.44], [-2.42, 7.28, 24.28], [-6.7, 6.7, 7.48], [-0.01, 4.46, 7.55], [-8.92, 4.47, 10.64], [2.22, 2.23, 10.62], [2.23, 2.23, 13.8], [0.0, 0.0, 13.8], [0.0, 0.0, 16.96], [-6.7, 6.7, 16.96], [2.09, 2.28, 20.16], [-4.49, 8.86, 20.18], [-0.27, 0.19, 23.71], [-6.86, 5.84, 25.09], [-2.23, 2.23, 7.48], [-4.47, 4.46, 7.55], [0.01, 4.47, 10.64], [-2.24, 2.23, 10.62], [-2.23, 2.23, 13.8], [0.0, 4.47, 13.8], [0.0, 4.47, 16.96], [-2.23, 2.23, 16.96], [-2.19, 2.32, 19.92], [0.06, 4.64, 20.06], [0.32, 4.75, 23.65], [-1.47, 2.5, 22.63], [-7.27, 5.97, 48.49], [-1.88, 7.28, 48.0], [2.36, 5.27, 47.73], [-4.48, 3.17, 47.26], [-7.79, 4.25, 47.47], [-0.02, 5.42, 47.14], [1.92, 3.47, 46.17], [-6.34, 5.04, 45.85], [-4.33, 3.03, 45.15], [3.48, 4.15, 44.8], [0.03, 5.36, 44.78], [-2.21, 7.6, 44.23], [2.03, 5.59, 44.05], [-6.18, 7.11, 43.46], [-0.6, 5.99, 42.72], [-5.77, 4.47, 42.15], [1.16, 4.23, 41.99], [-7.8, 4.26, 41.44], [-4.35, 3.05, 41.39], [3.45, 4.16, 41.01], [-2.97, 1.68, 40.37], [-1.3, 6.69, 39.91], [-7.73, 4.21, 39.26], [0.08, 5.33, 38.89], [3.52, 4.11, 38.84], [-5.44, 4.14, 38.29], [1.49, 3.91, 38.13], [-3.68, 2.38, 37.55], [-7.02, 5.73, 36.79], [-1.86, 7.26, 36.21], [2.38, 5.26, 36.05], [-4.29, 2.99, 35.51], [-7.74, 4.21, 35.46], [0.08, 5.32, 35.08], [2.05, 3.34, 34.44], [-6.32, 5.03, 33.97], [-4.36, 3.05, 33.33], [3.46, 4.16, 32.95], [0.01, 5.38, 32.9], [-2.19, 7.58, 32.36], [2.04, 5.58, 32.2], [-6.18, 7.11, 31.62], [-0.6, 5.99, 30.87], [-5.77, 4.46, 30.28], [1.14, 4.22, 30.14], [-7.78, 4.27, 29.57], [-4.34, 3.03, 29.55], [3.46, 4.17, 29.28], [-2.96, 1.64, 28.51], [-1.35, 6.74, 28.11], [-7.83, 4.2, 27.32], [0.04, 5.33, 27.02], [3.36, 4.27, 27.21], [-5.49, 4.11, 26.52], [1.51, 3.96, 26.31], [-3.85, 2.51, 25.77], [-5.04, 8.2, 48.49], [-4.12, 5.05, 48.0], [0.13, 3.04, 47.73], [-2.24, 5.41, 47.26], [-5.56, 6.49, 47.47], [-2.25, 3.18, 47.14], [-0.31, 1.24, 46.17], [-4.11, 7.27, 45.85], [-2.1, 5.26, 45.15], [1.24, 1.92, 44.8], [-2.2, 3.12, 44.78], [-4.44, 5.37, 44.23], [-0.2, 3.36, 44.05], [-8.42, 4.88, 43.46], [-2.83, 3.76, 42.72], [-3.54, 6.7, 42.15], [-1.07, 2.0, 41.99], [-5.57, 6.49, 41.44], [-2.12, 5.28, 41.39], [1.22, 1.93, 41.01], [-0.74, 3.91, 40.37], [-3.53, 4.46, 39.91], [-5.5, 6.44, 39.26], [-2.16, 3.09, 38.89], [1.29, 1.88, 38.84], [-3.2, 6.38, 38.29], [-0.74, 1.67, 38.13], [-1.44, 4.61, 37.55], [-4.79, 7.96, 36.79], [-4.09, 5.02, 36.21], [0.14, 3.03, 36.05], [-2.06, 5.23, 35.51], [-5.5, 6.44, 35.46], [-2.15, 3.09, 35.08], [-0.19, 1.11, 34.44], [-4.09, 7.26, 33.97], [-2.13, 5.28, 33.33], [1.23, 1.93, 32.95], [-2.22, 3.14, 32.9], [-4.42, 5.35, 32.36], [-0.19, 3.35, 32.2], [-8.42, 4.88, 31.62], [-2.84, 3.76, 30.88], [-3.54, 6.71, 30.27], [-1.06, 2.02, 30.13], [-5.57, 6.48, 29.57], [-2.13, 5.26, 29.55], [1.25, 1.92, 29.06], [-0.77, 3.92, 28.52], [-3.59, 4.47, 28.1], [-5.48, 6.53, 27.34], [-2.17, 3.07, 26.96], [1.29, 1.92, 26.81], [-3.17, 6.34, 26.55], [-0.74, 1.64, 26.31], [-1.58, 4.7, 25.77]], "largest_force_eV_per_A": 0.022}, "notes_on_the_results": {"warnings": ["The joined cell has rearranged, moving an atom of H in CsH by 2.0 Å, and another search could end elsewhere."]}, "run_times": ["structure search with the learned potential PET-MAD and D3 (148 atoms): 288 s on 16 vCPUs (AMD EPYC).", "r²SCAN+rVV10 potentials and edges of a bulk crystal in our DFT code, 2 runs (2 to 28 atoms): 3 to 10 s each on 16 vCPUs (AMD EPYC).", "HSE06 band edges of a bulk crystal in our DFT code (2 atoms): 4 s on 16 vCPUs (AMD EPYC).", "HSE06 band edges of a bulk crystal in our DFT code (28 atoms): 8 s on 60 vCPUs (AMD EPYC).", "r²SCAN+rVV10 relaxation of a slab in our DFT code, 3 runs (36 to 148 atoms): 32 to 439 s each on 16 vCPUs (Intel Xeon).", "r²SCAN+rVV10 single point of a slab in our DFT code, 3 runs (36 to 148 atoms): 26 to 121 s each on 16 vCPUs (Intel Xeon)."]}